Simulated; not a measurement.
{"formula": "Dy6CrSi2S14", "space_group": "P1", "property": "magnetic ground state among collinear orders", "method": {"name": "r²SCAN", "program": "our DFT code", "known_error": "On insulators without a U in our tests, it told rightly whether a magnet has a net moment or is an antiferromagnet in 124 of 135, missed measured ordered moments by 0.4 μB on average, and gave an order to 9 of 22 that really have none. Its competing phases and elements may have used any of our builds. Put on one zero, their energies agreed within 0.13 meV per atom in nine of ten, but about one magnetic run in fifty ended in another state."}, "notes": ["The moments are spins alone, and a site's is that within a sphere whose radius is about 0.4 of its atom's shortest bond.", "A label such as S3 counts that element's sites, in the structure's order.", "Dy is calculated as trivalent, with its 4f electrons held in the core, so their moment and levels are left out. Its PAW file is pslibrary's, regenerated with an added f projector that was set by agreement with VASP."], "caution": "Some of these results are doubtful; see the notes after them.", "values": {"magnetic_order_without_4f_moments": "antiferromagnetic", "kind_of_order_is_decided_in_this_method": true, "net_moment_without_4f_moments_μB_per_formula_unit": 0.0, "site_moments_without_4f_moments_μB": {"Cr": [3.29, -3.29], "S3": [0.03, -0.03]}, "list_of_orders_from_another_structure_or_filling": [{"order": "the ground state's order (spins opposed in all of the Cr–Cr pairs at 5.67 Å, none at 9.75 Å and none at 9.84 Å)", "energy_meV_per_magnetic_atom": -3.7}, {"order": "spins opposed in all of the Cr–Cr pairs at 5.67 Å, all at 9.75 Å and all at 9.84 Å", "energy_meV_per_magnetic_atom": -3.7}, {"order": "spins opposed in all of the Cr–Cr pairs at 5.67 Å, none at 9.75 Å and all at 9.84 Å", "energy_meV_per_magnetic_atom": -3.5}, {"order": "spins opposed in none of the Cr–Cr pairs at 5.67 Å, all at 9.75 Å and none at 9.84 Å", "energy_meV_per_magnetic_atom": -0.1}, {"order": "parallel spins", "energy_meV_per_magnetic_atom": 0}]}, "structure": {"cell": {"a": 5.67, "b": 9.745, "c": 9.84, "alpha": 60.59, "beta": 89.61, "gamma": 89.99}, "sites": [["Dy", "1a", 0, 0, 0], ["Dy", "1a", 0.0014, 0.5146, 0.9041], ["Dy", "1a", 0.4952, 0.7447, 0.546], ["Dy", "1a", 0.496, 0.6438, 0.1338], ["Dy", "1a", 0.4985, 0.2271, 0.6424], ["Dy", "1a", 0.9977, 0.1033, 0.4094], ["Cr", "1a", 0.7809, 0.8728, 0.7694], ["Si", "1a", 0.4149, 0.2038, 0.1046], ["Si", "1a", 0.9078, 0.5402, 0.4394], ["S", "1a", 0.0139, 0.1168, 0.6829], ["S", "1a", 0.0161, 0.7848, 0.616], ["S", "1a", 0.0319, 0.7082, 0.032], ["S", "1a", 0.2655, 0.3524, 0.1841], ["S", "1a", 0.2649, 0.9759, 0.2474], ["S", "1a", 0.2684, 0.2868, 0.8782], ["S", "1a", 0.2776, 0.5372, 0.443], ["S", "1a", 0.5298, 0.0356, 0.5125], ["S", "1a", 0.546, 0.962, 0.9243], ["S", "1a", 0.5469, 0.6301, 0.8644], ["S", "1a", 0.7591, 0.4573, 0.6659], ["S", "1a", 0.7603, 0.3936, 0.3573], ["S", "1a", 0.7597, 0.768, 0.2971], ["S", "1a", 0.7845, 0.2068, 0.1027]], "relaxed_in": "r²SCAN", "starting_structure": "a guess, made by putting other elements into another crystal's structure, and relaxing or resizing it with learned potentials"}, "ground_state": {"method": "r²SCAN", "program": "our DFT code", "energy_above_hull_meV_per_atom": 0}, "notes_on_the_results": {"notes": ["By their coarse meshes of k-points, the list's energies can be several meV off.", "The runs in the list of orders had another structure, spin state or filling of the orbitals than the ground state, so their energies don't measure the coupling of its spins.", "The crystal's relaxation began in space group P3 with 23 atoms in the primitive cell, and didn't keep that symmetry.", "Spins are opposed in all of the Cr–Cr pairs at 5.67 Å. The spins form alternating (100) layers, 5.7 Å apart.", "This is the lowest state found from 12 collinear starts. The list's distances and energies, per Cr, are from rougher runs with fewer k-points, on one structure close to the final one. With the two compared states relaxed and with the full k-points, this state lies 3.7 meV per Cr below parallel spins. The list leaves out further states, from +0.2 up.", "The starting structure's symmetry leaves electrons in a partly filled degenerate level, so strains that split it were tried too, and led to this state.", "Parallel spins gain 140 meV per Cr on leaving the crystal's symmetry, under which the electrons share a degenerate level's orbitals equally. That comes from filling some of those orbitals rather than others, together with the distortion, and mostly from the filling if the atoms hardly move. The comparison of the orders allows for it.", "Without a U, the gap in r²SCAN of a compound with moments on an open d shell can be several times too narrow."]}}